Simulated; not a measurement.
{"series": "Adsorption of CF4 on β-Si₃N₄(0001)", "what_changes": "how the surface is ended", "about": "These values are gathered from the members' own records, and the series may have further members that aren't given here. A pair of members is compared in the methods that have both. The methods disagree on it if two put it in opposite orders, each by more than any stated margin, and it's otherwise too close to tell if one is within that margin. Signs are counted likewise. A percentage is null where the mean size is within the margin. Agreement between methods doesn't show that they're right.", "quantities": [{"quantity": "adsorption energy, in eV", "methods_and_checks": ["Plane-wave PAW DFT, with one adsorbate in a periodic slab's cell. A learned potential proposed the poses, r²SCAN+rVV10 relaxed the best, and the other functionals took its lowest structure, which they relaxed again on metals and left as it was elsewhere, so another form may be lower in them. Each value is for the lowest structure found in which the adsorbate stays whole, counted from the clean slab and the free adsorbate, and is negative for binding. A member that reacted in every start, or in effect in its lowest structure, is missing. Reactions weren't searched for and no barrier was calculated, so a member with no remark on a lower product may be only metastable too. Members can also differ in their cell, as each one's coverage shows, and unlike surfaces in their slab's thickness and in how fully they're ended."], "members": [{"member": "bare β-Si₃N₄(0001)", "note": "0.7 per nm²; F bonded to the surface's Si at 1.96 Å; counted from a metastable form of the clean slab; the search also met a lower product of a reaction, at -5.69 eV in r²SCAN+rVV10; its class is unchecked against measurements", "r²SCAN+rVV10": -0.42, "rev-vdW-DF2": -0.23, "RPBE-D3": -0.06, "HSE06-D3": -0.27, "ωB97M-V": -0.42}, {"member": "β-Si₃N₄(0001) with 6.0 F and 6.0 NH per nm²", "note": "0.7 per nm²; no bond to the surface; its class is unchecked against measurements", "r²SCAN+rVV10": -0.28, "rev-vdW-DF2": -0.19, "RPBE-D3": -0.16, "HSE06-D3": -0.18, "ωB97M-V": -0.26}, {"member": "β-Si₃N₄(0001) with 6.0 NH₂ and 6.0 NH per nm²", "note": "0.7 per nm²; no bond to the surface; its class is unchecked against measurements", "r²SCAN+rVV10": -0.22, "rev-vdW-DF2": -0.14, "RPBE-D3": -0.12, "HSE06-D3": -0.14, "ωB97M-V": -0.2}, {"member": "β-Si₃N₄(0001) with 6.0 OH and 6.0 NH per nm²", "note": "0.7 per nm²; no bond to the surface; counted from a metastable form of the clean slab; its class is unchecked against measurements", "r²SCAN+rVV10": -0.29, "rev-vdW-DF2": -0.19, "RPBE-D3": -0.14, "HSE06-D3": -0.18, "ωB97M-V": -0.27}], "agreement": {"margin": 0.05, "all methods": {"on_each_member's_sign": {"agree": 4, "disagree": 0}, "on_each_pair's_order": {"agree": 0, "disagree": 3, "too_close_to_tell": 3}}, "rev-vdW-DF2 against r²SCAN+rVV10": {"on_each_member's_sign": {"agree": 4, "disagree": 0}, "on_each_pair's_order": {"agree": 1, "disagree": 0, "too_close_to_tell": 5}, "mean_difference": 0.115, "mean_absolute_difference_as_percent_of_the_mean_size": 38.0, "mean_absolute_difference_in_changes_between_members_as_percent_of_their_mean_size": 55.7}, "RPBE-D3 against r²SCAN+rVV10": {"on_each_member's_sign": {"agree": 4, "disagree": 0}, "on_each_pair's_order": {"agree": 0, "disagree": 3, "too_close_to_tell": 3}, "mean_difference": 0.182, "mean_absolute_difference_as_percent_of_the_mean_size": 60.3, "mean_absolute_difference_in_changes_between_members_as_percent_of_their_mean_size": 132.8}, "HSE06-D3 against r²SCAN+rVV10": {"on_each_member's_sign": {"agree": 4, "disagree": 0}, "on_each_pair's_order": {"agree": 3, "disagree": 0, "too_close_to_tell": 3}, "mean_difference": 0.11, "mean_absolute_difference_as_percent_of_the_mean_size": 36.4, "mean_absolute_difference_in_changes_between_members_as_percent_of_their_mean_size": 36.1}, "ωB97M-V against r²SCAN+rVV10": {"on_each_member's_sign": {"agree": 4, "disagree": 0}, "on_each_pair's_order": {"agree": 5, "disagree": 0, "too_close_to_tell": 1}, "mean_difference": 0.015, "mean_absolute_difference_as_percent_of_the_mean_size": 5.0, "mean_absolute_difference_in_changes_between_members_as_percent_of_their_mean_size": 9.8}}}]}